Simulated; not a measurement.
{"formula": "RbRa2IrO6", "space_group": "P2_1/c", "property": "magnetic ground state among collinear orders", "method": {"name": "r²SCAN", "program": "The DFT code, and the DFT code for spin–orbit coupling, in r²SCAN's locally collinear form", "known_error": "On oxides and halides that come out as metals without a U in our tests, it told rightly whether a magnet has a net moment or is an antiferromagnet in 25 of 44, and gave moments to 32 of 38 that have no magnetic order."}, "notes": ["The moments are spins alone, and a site's is that within a sphere whose radius is about 0.4 of its atom's shortest bond. That holds only a third to three quarters of a 4d or 5d ion's spin.", "A label such as O1 counts that element's sites, in the structure's order.", "The values with spin–orbit coupling rest on a further run, with no atom moved and the spins started along c. All the others leave it out.", "Nearly all the compounds of Ra from which the hull is built are copies of like elements' compounds, so a missing competing phase is likelier than usual.", "The ground state's two gaps alone don't show whether spin–orbit coupling has inverted the bands.", "Without a U, r²SCAN can turn an insulating oxide or halide with moments into a metal.", "The magnetic orders were compared without spin–orbit coupling, which is strong on Ir, and can change which is lowest.", "r²SCAN can give a metal moments that are too large, or that the real one lacks, and can choose the wrong order."], "caution": "Some of these results are doubtful; see the notes after them.", "structure": {"cell": {"a": 6.154, "b": 6.485, "c": 10.847, "beta": 124.91}, "sites": [["Rb", "2a", 0, 0, 0], ["Ra", "4e", 0.2352, 0.0519, 0.7474], ["Ir", "2d", 0.5, 0, 0.5], ["O", "4e", 0.2075, 0.1585, 0.4647], ["O", "4e", 0.2975, 0.7451, 0.95], ["O", "4e", 0.3718, 0.0365, 0.295]], "relaxed_in": "r²SCAN", "starting_structure": "a guess, made by putting other elements into another crystal's structure, with its cell estimated from like compounds, by learned potentials and a fit to DFT's volumes"}, "values": {"magnetic_order": "antiferromagnetic", "kind_of_order_is_decided_in_this_method": true, "net_moment_μB_per_formula_unit": 0.0, "site_moments_μB": {"Ir": [0.75, -0.75], "O1": [0.14, -0.14], "O2": [0.09, -0.09], "O3": [0.11, -0.11]}, "with_spin_orbit": {"sizes_of_spin_moments_μB": {"Ir": 0.68}}, "without_it_on_the_same_k_points": {"sizes_of_spin_moments_μB": {"Ir": 0.76}}, "list_of_orders": [{"order": "the ground state's order (spins opposed in all of the Ir–Ir pairs at 6.15 Å, none at 6.29 Å, all at 6.32 Å and none at 6.49 Å)", "energy_meV_per_magnetic_atom": -9.3}, {"order": "spins opposed in all of the Ir–Ir pairs at 6.15 Å, half at 6.29 Å, half at 6.32 Å and none at 6.49 Å", "energy_meV_per_magnetic_atom": -0.7}, {"order": "parallel spins", "energy_meV_per_magnetic_atom": 0}, {"order": "spins opposed in none of the Ir–Ir pairs at 6.15 Å, half at 6.29 Å, half at 6.32 Å and none at 6.49 Å", "energy_meV_per_magnetic_atom": 3.4}]}, "ground_state": {"method": "r²SCAN", "program": "The DFT code, and the DFT code for spin–orbit coupling, in r²SCAN's locally collinear form", "energy_above_hull_meV_per_atom": 15}, "notes_on_the_results": {"notes": ["By their coarse meshes of k-points, the list's energies can be several meV off.", "Spins are opposed in all of the Ir–Ir pairs at 6.15 Å and in none at 6.29 Å. The spins form alternating (1 0 −2) layers, 5.1 Å apart. With its spins parallel, the net moment is 2.00 μB per formula unit, which counts the spin outside the spheres too.", "This is the lowest state found from nine collinear starts. The list's distances and energies, per Ir, are from rougher runs with fewer k-points, on the structure relaxed from parallel spins. With the full k-points, and relaxed only where that promised a gain, this state lies 9.4 meV per Ir below parallel spins. Relaxing this order promised next to no gain, so its structure is the one to which the parallel start relaxed. The list leaves out further states, from +6.1 up.", "The run with the coupling has a gap of 0.09 eV, and the ground state has none without it, where one under 0.05 eV counts as none. The spins' common axis was held where it started, and another may be lower in energy.", "With spin–orbit coupling, Ir's spin density can point many ways within each atom, and r²SCAN has no unique form for that. The run with it takes the locally collinear form, which follows the spin's direction at each point. The gap and Ir's spin can depend strongly on that choice, and on the code. The projected form, which is the DFT code's default and takes only the spin along one axis, tends to give narrower gaps, and the multicollinear form wider ones. None is known to be the most accurate.", "The integral of the spin density's size, whatever its direction, is 1.92 μB per formula unit with the coupling and 2.03 without it."]}}